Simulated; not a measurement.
{"formula": "Ba3Ge6O12N2", "space_group": "P-3", "property": "phonon spectrum", "method": {"name": "harmonic phonons by finite displacements in r²SCAN", "program": "The DFT code for the forces and phonopy 4.13 for the interpolation, with our own scripts for the force constants and sums", "known_error": "In our tests of r²SCAN on insulators without moments, the highest optical frequency at Γ, without any longitudinal shift, was typically 1.3% from the measured one (91 crystals) and the entropy at 298 K 1.2% (62), with nine in ten within about 6 and 4%, but one soft polar mode was 30% too low."}, "notes": ["The force constants are from frozen waves at 4 distinct wavevectors, on a superlattice that is at least 13 Å across.", "The LO–TO splitting is from Born charges and ε∞ found by perturbation theory with r²SCAN.", "The optical frequencies at Γ are without the shift of the longitudinal modes.", "The sums over the modes are given whether or not the crystal survives to each temperature, and leave out anharmonicity and thermal expansion.", "An instability between the calculated wavevectors could be missed, as could a weak one to a uniform strain.", "The Debye temperature is that of a Debye spectrum with the same mean frequency, and can lie far from the usual one, which rests on the sound waves.", "The dispersion's lines are in the reciprocal axes of the conventional cell, and run from Γ up to the wave that doubles the primitive cell. A point with * is interpolated, which is least sure for the lowest branches, and can make a real mode imaginary. At ζ = 0 the longitudinal modes have their shift for that direction.", "The remaining notes are on the crystal's structure and ground state.", "The gap in r²SCAN is typically 20 to 30% too narrow, by our tests."], "structure": {"cell": {"a": 7.774, "c": 6.648}, "sites": [["Ba", "1a", 0, 0, 0], ["Ba", "2d", "1/3", "2/3", 0.1062], ["Ge", "6g", 0.1624, 0.4035, 0.6176], ["O", "6g", 0.0218, 0.3168, 0.3913], ["O", "6g", 0.0469, 0.3571, 0.8454], ["N", "2d", "1/3", "2/3", 0.5621]], "relaxed_in": "r²SCAN", "starting_structure": "a guess, made by putting other elements into another crystal's structure, and relaxing or resizing it with learned potentials"}, "values": {"has_imaginary_modes": false, "highest_frequency_cm-1": 882, "optical_frequencies_at_gamma_cm-1": [57, 70, 70, 77, 77, 86, 90, 90, 94, 94, 110, 116, 120, 136, 136, 156, 162, 162, 178, 196, 207, 207, 216, 216, 228, 234, 234, 244, 244, 245, 261, 261, 274, 274, 298, 304, 323, 323, 326, 326, 360, 398, 414, 441, 508, 520, 520, 546, 546, 573, 745, 745, 764, 788, 788, 791, 800, 800, 803, 803, 837, 861, 861, 861, 861, 865], "highest_longitudinal_frequency_at_gamma_cm-1": 882, "frequencies_at_zone_boundary_cm-1": {"A": [43, 43, 49, 57, 57, 75, 75, 79, 79, 82, 97, 98, 98, 111, 114, 116, 136, 136, 139, 160, 160, 163, 198, 198, 222, 226, 226, 232, 232, 232, 241, 247, 247, 267, 267, 272, 272, 296, 304, 321, 321, 322, 322, 371, 400, 424, 444, 508, 519, 519, 547, 547, 595, 745, 745, 764, 788, 788, 799, 799, 807, 807, 838, 844, 861, 861, 861, 861, 881], "M": [44, 45, 59, 61, 63, 71, 73, 84, 86, 89, 101, 104, 112, 124, 132, 136, 140, 150, 155, 161, 162, 181, 187, 188, 197, 207, 211, 222, 223, 232, 238, 238, 241, 266, 271, 284, 290, 300, 302, 317, 318, 344, 366, 390, 400, 422, 427, 503, 514, 522, 547, 557, 567, 745, 774, 782, 784, 794, 796, 801, 804, 813, 816, 853, 856, 858, 864, 865, 867], "L": [50, 52, 61, 61, 67, 70, 72, 89, 89, 92, 94, 102, 104, 122, 126, 134, 144, 150, 157, 158, 163, 174, 180, 184, 192, 211, 216, 217, 223, 228, 229, 242, 250, 265, 279, 281, 292, 293, 306, 309, 317, 344, 357, 380, 388, 426, 432, 501, 514, 523, 549, 564, 578, 742, 771, 782, 784, 790, 794, 804, 806, 816, 821, 848, 851, 855, 864, 867, 874]}, "dispersion_cm-1": {"(ζ, 0, 0)": {"ζ = 0": [0, 0, 0, 57, 70, 77, 77, 86, 89, 90, 92, 94, 94, 110, 116, 120, 136, 136, 156, 163, 163, 178, 196, 207, 207, 216, 223, 228, 234, 234, 244, 245, 246, 261, 274, 274, 298, 301, 304, 323, 326, 326, 360, 369, 398, 414, 441, 507, 520, 524, 546, 546, 573, 745, 764, 788, 788, 791, 797, 800, 800, 803, 837, 843, 861, 861, 861, 862, 865], "ζ = 1/4*": [24, 34, 55, 57, 69, 71, 73, 81, 87, 90, 92, 100, 112, 120, 121, 125, 133, 134, 149, 164, 173, 185, 191, 196, 203, 215, 216, 223, 229, 233, 237, 240, 246, 263, 275, 279, 294, 297, 306, 316, 322, 337, 364, 380, 399, 416, 437, 505, 517, 523, 546, 550, 571, 745, 769, 784, 787, 793, 797, 800, 802, 806, 827, 850, 858, 859, 864, 864, 866], "ζ = 1/2": [44, 45, 59, 61, 63, 71, 73, 84, 86, 89, 101, 104, 112, 124, 132, 136, 140, 150, 155, 161, 162, 181, 187, 188, 197, 207, 211, 222, 223, 232, 238, 238, 241, 266, 271, 284, 290, 300, 302, 317, 318, 344, 366, 390, 400, 422, 427, 503, 514, 522, 547, 557, 567, 745, 774, 782, 784, 794, 796, 801, 804, 813, 816, 853, 856, 858, 864, 865, 867]}, "(ζ, ζ, 0)": {"ζ = 0": [0, 0, 0, 57, 70, 77, 77, 86, 89, 90, 92, 94, 94, 110, 116, 120, 136, 136, 156, 163, 163, 178, 196, 207, 207, 216, 223, 228, 234, 234, 244, 245, 246, 261, 274, 274, 298, 301, 304, 323, 326, 326, 360, 369, 398, 414, 441, 507, 520, 524, 546, 546, 573, 745, 764, 788, 788, 791, 797, 800, 800, 803, 837, 843, 861, 861, 861, 862, 865], "ζ = 1/3*": [47, 52, 52, 62, 68, 68, 84, 87, 90, 90, 101, 101, 116, 125, 125, 130, 143, 143, 164, 165, 165, 172, 186, 186, 206, 210, 210, 223, 223, 232, 232, 232, 239, 266, 270, 270, 294, 299, 299, 325, 325, 337, 382, 382, 403, 423, 423, 503, 517, 517, 554, 554, 566, 746, 777, 777, 788, 794, 798, 798, 810, 810, 813, 853, 853, 858, 865, 865, 867], "ζ = 1/2": [44, 45, 59, 61, 63, 71, 73, 84, 86, 89, 101, 104, 112, 124, 132, 136, 140, 150, 155, 161, 162, 181, 187, 188, 197, 207, 211, 222, 223, 232, 238, 238, 241, 266, 271, 284, 290, 300, 302, 317, 318, 344, 366, 390, 400, 422, 427, 503, 514, 522, 547, 557, 567, 745, 774, 782, 784, 794, 796, 801, 804, 813, 816, 853, 856, 858, 864, 865, 867]}, "(0, 0, ζ)": {"ζ = 0": [0, 0, 0, 59, 70, 70, 77, 77, 86, 90, 90, 94, 94, 110, 116, 136, 136, 154, 156, 163, 163, 180, 196, 207, 207, 216, 216, 233, 234, 234, 244, 244, 245, 261, 261, 274, 274, 301, 304, 323, 323, 326, 326, 368, 398, 419, 441, 507, 520, 520, 546, 546, 596, 745, 745, 764, 788, 788, 800, 800, 803, 803, 837, 845, 861, 861, 861, 861, 882], "ζ = 1/4*": [28, 28, 49, 59, 65, 65, 78, 78, 82, 82, 86, 98, 98, 111, 116, 136, 136, 136, 151, 161, 161, 173, 202, 202, 208, 221, 221, 232, 232, 232, 245, 246, 246, 265, 265, 272, 272, 300, 303, 322, 322, 324, 324, 369, 400, 421, 443, 508, 519, 519, 546, 546, 596, 745, 745, 764, 788, 788, 799, 799, 805, 805, 837, 845, 861, 861, 861, 861, 881], "ζ = 1/2": [43, 43, 49, 57, 57, 75, 75, 79, 79, 82, 97, 98, 98, 111, 114, 116, 136, 136, 139, 160, 160, 163, 198, 198, 222, 226, 226, 232, 232, 232, 241, 247, 247, 267, 267, 272, 272, 296, 304, 321, 321, 322, 322, 371, 400, 424, 444, 508, 519, 519, 547, 547, 595, 745, 745, 764, 788, 788, 799, 799, 807, 807, 838, 844, 861, 861, 861, 861, 881]}}, "density_of_states": {"bin_width_cm-1": 50, "percent_of_modes": [2, 14, 10, 9, 13, 8, 6, 4, 3, 0, 6, 3, 0, 0, 2, 8, 6, 8]}, "mean_frequency_cm-1": 372, "mean_frequency_by_element_cm-1": {"Ba": 82, "Ge": 294, "O": 439, "N": 638}, "debye_temperature_of_the_mean_frequency_K": 713, "widest_gap_cm-1": 146, "branch_groups": [{"branches": 33, "range_cm-1": [0, 250], "kinetic_energy_percent": {"O": 39, "Ge": 31, "Ba": 27}}, {"branches": 12, "range_cm-1": [261, 403], "kinetic_energy_percent": {"O": 65, "Ge": 32}}, {"branches": 2, "range_cm-1": [414, 444], "kinetic_energy_percent": {"N": 52, "Ge": 30, "O": 17}}, {"branches": 1, "range_cm-1": [500, 508], "kinetic_energy_percent": {"O": 78, "Ge": 22}}, {"branches": 2, "range_cm-1": [514, 524], "kinetic_energy_percent": {"O": 77, "Ge": 22}}, {"branches": 3, "range_cm-1": [546, 596], "kinetic_energy_percent": {"O": 71, "Ge": 26}}, {"branches": 16, "range_cm-1": [742, 882], "kinetic_energy_percent": {"O": 65, "N": 23, "Ge": 12}}], "zero_point_energy_meV_per_atom": 69.1, "vibrational_free_energy_meV_per_atom": {"50 K": 69, "100 K": 66, "200 K": 54, "298 K": 35, "600 K": -61, "1000 K": -242}, "vibrational_entropy_J_per_K_mol_atoms": {"50 K": 2.5, "100 K": 7.2, "200 K": 15.8, "298 K": 22.6, "600 K": 37.2, "1000 K": 49.2}, "isochoric_heat_capacity_J_per_K_mol_atoms": {"50 K": 4.5, "100 K": 9.5, "200 K": 15.3, "298 K": 18.6, "600 K": 22.7, "1000 K": 24.1}, "isochoric_specific_heat_at_298_K_J_per_g_K": 0.4, "mean_on_site_force_constant_N_per_m": {"Ba": 67, "Ge": 573, "O": 248, "N": 393}, "rms_displacement_along_one_axis_at_298_K_Å": {"Ba": 0.108, "Ge": 0.079, "O": 0.108, "N": 0.095}, "rms_displacement_along_one_axis_at_0_K_Å": {"Ba": 0.041, "Ge": 0.037, "O": 0.062, "N": 0.055}, "rms_displacement_by_axis_at_298_K_Å": {"Ba": {"c": 0.108, "perpendicular to c": 0.108}, "Ge": {"c": 0.082, "perpendicular to c": 0.077}, "O": {"c": 0.094, "perpendicular to c": 0.115}, "N": {"c": 0.121, "perpendicular to c": 0.078}}}, "ground_state": {"method": "r²SCAN", "program": "dft", "energy_above_hull_meV_per_atom": 0, "magnetic_order": "none"}, "notes_on_the_results": {"notes": ["The zone's boundary is listed only where a wave doubles the cell. The softest mode there has 77% of its kinetic energy on Ba and 13% on O, and moves the atoms mostly perpendicular to c. Ba moves furthest."]}, "run_times": {"this_property": ["r²SCAN single point (23 atoms, 48 k-points): 18 s on 4 vCPUs (AMD EPYC).", "r²SCAN single point, 108 runs: from 9 s (23 atoms, 48 k-points) to 31 s (46 atoms, 24 k-points) on 16 vCPUs, summing to 32 min.", "r²SCAN DFPT permittivity and Born charges with their ground state (23 atoms, 36 k-points, further k-points of its own for the field's response): 19 s on 16 vCPUs (AMD EPYC).", "phonopy, phonon spectrum and thermal properties from given force constants (23 atoms): 20 s on 4 vCPUs (Intel Xeon).", "phonopy, phonon density of states from given force constants (23 atoms): 8 s on 4 vCPUs (Intel Xeon).", "phonopy, phonon dispersion from given force constants (23 atoms): 1 s on 4 vCPUs (Intel Xeon).", "Together these used 8.7 vCPU-hours."]}}